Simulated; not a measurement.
{"material": "amorphous Si₆₂Al₃₈ oxynitride with 29% N", "family": "silicate, aluminate and oxynitride glasses", "design": {"Al": 38, "Mg": 0, "Sr": 0, "La": 0, "Y": 0, "Sc": 0, "Ta": 0, "Ti": 0, "nitrogen": 29}, "nominal_atomic_percent": {"Si": 24.02, "Al": 14.72, "O": 43.49, "N": 17.76}, "method": "One small cell of this glass, which a learned potential quenched from the melt. r²SCAN in the DFT code relaxed the atoms without spin, in a cell whose volume the potential had set, and HSE06 was run on the result. A gap lies between a cell's highest filled and lowest empty levels at Γ, so tail and defect states count. The formation energy is from the elements' crystals and O₂ and N₂ molecules, with no correction. The quench is many orders of magnitude faster than any real melt's, and the glass has no hydrogen or pores, so a deposited film may be denser or lighter. This composition may crystallise, unmix or lose nitrogen when it is really melted.", "check_against_measurements": "None of these values has been checked against measurements.", "atoms_in_the_cell": {"Al": 12, "N": 14, "O": 35, "Si": 19}, "shows_crystalline_order": false, "formation_energy_ev_per_atom": -2.379, "r2scan_gap_ev": 3.836, "hse06_gap_ev": 4.755, "relaxation": {"converged": true, "steps": 8, "energy_change_ev": -0.138, "largest_force_left_ev_per_angstrom": 0.014}, "structure_from_the_learned_potential": {"cubic_cell_side_angstrom": 9.966, "positions_angstrom": {"Al": [[5.173, 3.719, 6.268], [3.7, 4.679, 1.848], [2.694, 3.126, 4.255], [7.279, 8.12, 0.784], [3.167, 9.482, 0.195], [3.172, 6.425, 5.138], [8.065, 0.471, 4.313], [3.601, 9.118, 7.048], [2.007, 2.779, 0.733], [2.296, 6.454, 8.055], [1.181, 1.034, 5.31], [6.523, 4.066, 1.523]], "N": [[3.359, 8.973, 1.946], [6.286, 7.052, 9.667], [0.22, 3.348, 0.807], [8.712, 8.49, 9.536], [7.273, 8.812, 5.063], [5.905, 4.353, 9.737], [7.077, 5.999, 4.487], [7.998, 5.173, 0.962], [4.45, 7.082, 3.944], [8.602, 1.322, 9.739], [5.29, 4.593, 2.76], [9.353, 4.739, 5.822], [9.283, 6.969, 3.905], [1.364, 2.141, 8.905]], "O": [[8.318, 0.492, 2.566], [4.719, 0.834, 3.26], [0.515, 8.196, 1.559], [7.175, 9.915, 7.608], [1.453, 2.792, 5.594], [4.316, 3.321, 7.705], [2.136, 4.935, 4.848], [0.645, 5.686, 1.94], [7.141, 7.942, 2.467], [1.671, 4.994, 7.358], [3.321, 3.935, 0.203], [4.077, 5.826, 8.405], [4.66, 5.214, 5.486], [8.948, 4.225, 3.215], [3.656, 8.056, 9.15], [6.759, 9.867, 0.408], [4.296, 2.598, 5.094], [6.798, 2.385, 1.651], [1.977, 7.338, 3.596], [1.065, 7.02, 9.103], [5.327, 8.087, 7.273], [2.882, 1.235, 1.172], [1.406, 9.5, 9.425], [4.914, 0.057, 5.933], [3.528, 0.374, 8.504], [2.842, 7.474, 6.597], [3.341, 6.336, 1.521], [9.556, 0.67, 5.085], [1.945, 0.194, 6.721], [9.066, 3.274, 8.024], [6.747, 1.526, 4.816], [2.296, 1.108, 3.877], [6.876, 3.738, 6.47], [7.867, 5.561, 8.072], [2.605, 3.467, 2.544]], "Si": [[3.252, 0.533, 2.629], [5.201, 1.253, 4.717], [8.684, 5.365, 4.361], [7.929, 9.904, 9.052], [5.46, 5.693, 4.035], [6.361, 9.139, 6.415], [9.434, 4.586, 1.652], [7.677, 1.141, 1.263], [0.366, 8.223, 9.881], [1.917, 0.748, 8.313], [1.06, 4.379, 6.026], [3.428, 7.465, 2.659], [8.235, 4.299, 7.087], [4.969, 7.234, 8.713], [0.561, 7.083, 2.759], [4.434, 4.235, 8.995], [7.112, 5.534, 9.522], [7.625, 7.567, 3.951], [9.736, 2.556, 9.328]]}}, "structure_relaxed_by_dft": {"cubic_cell_side_angstrom": 9.966, "positions_angstrom": {"Al": [[5.153, 3.736, 6.266], [3.719, 4.688, 1.836], [2.684, 3.149, 4.256], [7.315, 8.081, 0.794], [3.179, 9.539, 0.18], [3.165, 6.445, 5.104], [8.069, 0.487, 4.323], [3.626, 9.086, 7.139], [1.983, 2.803, 0.743], [2.274, 6.415, 8.026], [1.169, 1.029, 5.309], [6.526, 4.058, 1.528]], "N": [[3.366, 8.981, 1.911], [6.282, 7.033, 9.688], [0.196, 3.34, 0.823], [8.744, 8.476, 9.531], [7.286, 8.822, 5.044], [5.903, 4.329, 9.726], [7.085, 5.998, 4.477], [7.997, 5.18, 0.966], [4.448, 7.087, 3.918], [8.6, 1.314, 9.747], [5.292, 4.61, 2.755], [9.338, 4.724, 5.831], [9.292, 6.949, 3.89], [1.333, 2.162, 8.894]], "O": [[8.329, 0.488, 2.582], [4.701, 0.803, 3.278], [0.503, 8.194, 1.559], [7.16, 9.871, 7.625], [1.455, 2.792, 5.586], [4.259, 3.37, 7.687], [2.107, 4.948, 4.858], [0.658, 5.682, 1.942], [7.164, 7.912, 2.471], [1.64, 4.944, 7.383], [3.322, 3.93, 0.202], [4.06, 5.854, 8.443], [4.642, 5.215, 5.459], [8.949, 4.22, 3.216], [3.734, 8.187, 9.038], [6.782, 9.834, 0.424], [4.288, 2.586, 5.102], [6.802, 2.373, 1.65], [1.998, 7.345, 3.567], [1.124, 7.001, 9.146], [5.359, 8.019, 7.218], [2.867, 1.258, 1.182], [1.432, 9.504, 9.404], [4.924, 0.043, 5.964], [3.534, 0.487, 8.534], [2.818, 7.458, 6.592], [3.365, 6.343, 1.487], [9.535, 0.663, 5.156], [1.973, 0.202, 6.726], [9.029, 3.28, 8.042], [6.733, 1.532, 4.809], [2.266, 1.092, 3.868], [6.849, 3.732, 6.488], [7.84, 5.571, 8.061], [2.6, 3.493, 2.549]], "Si": [[3.235, 0.532, 2.628], [5.193, 1.245, 4.732], [8.68, 5.354, 4.36], [7.926, 9.882, 9.066], [5.468, 5.699, 4.026], [6.382, 9.104, 6.406], [9.432, 4.599, 1.658], [7.681, 1.13, 1.274], [0.394, 8.218, 9.882], [1.929, 0.787, 8.297], [1.042, 4.369, 6.029], [3.439, 7.469, 2.623], [8.213, 4.304, 7.099], [5.0, 7.237, 8.709], [0.571, 7.077, 2.751], [4.432, 4.237, 8.998], [7.115, 5.514, 9.522], [7.647, 7.559, 3.957], [9.706, 2.567, 9.337]]}}, "run_times": ["a learned potential's quench at 7 K/ps in LAMMPS, 4 melts to a run, 4 runs (400 atoms): 3,858 to 5,163 s each on 4 vCPUs (AMD EPYC).", "a learned potential's quench of 6 small cells in LAMMPS (80 atoms): 216 s on 4 vCPUs (AMD EPYC).", "r²SCAN relaxation, 6 runs (80 atoms): 24 to 56 s each on 16 vCPUs (Intel Xeon).", "r²SCAN single point, 6 runs (80 atoms): 7 to 13 s each on 16 vCPUs (Intel Xeon).", "HSE06 single point, 6 runs (80 atoms): 21 to 51 s each on 16 vCPUs (Intel Xeon)."]}